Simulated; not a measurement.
{"material": "amorphous Si₅₇Y₄₃ oxynitride with 29% N", "family": "silicate, aluminate and oxynitride glasses", "design": {"Al": 0, "Mg": 0, "Sr": 0, "La": 0, "Y": 43, "Sc": 0, "Ta": 0, "Ti": 0, "nitrogen": 29}, "nominal_atomic_percent": {"Si": 22.27, "Y": 16.8, "O": 43.25, "N": 17.67}, "method": "One small cell of this glass, which a learned potential quenched from the melt. r²SCAN in the DFT code relaxed the atoms without spin, in a cell whose volume the potential had set, and HSE06 was run on the result. A gap lies between a cell's highest filled and lowest empty levels at Γ, so tail and defect states count. The formation energy is from the elements' crystals and O₂ and N₂ molecules, with no correction. The quench is many orders of magnitude faster than any real melt's, and the glass has no hydrogen or pores, so a deposited film may be denser or lighter. This composition may crystallise, unmix or lose nitrogen when it is really melted.", "check_against_measurements": "None of these values has been checked against measurements.", "atoms_in_the_cell": {"N": 15, "O": 35, "Si": 19, "Y": 13}, "shows_crystalline_order": false, "formation_energy_ev_per_atom": -2.695, "r2scan_gap_ev": 3.751, "hse06_gap_ev": 4.666, "relaxation": {"converged": true, "steps": 7, "energy_change_ev": -0.153, "largest_force_left_ev_per_angstrom": 0.045}, "structure_from_the_learned_potential": {"cubic_cell_side_angstrom": 10.231, "positions_angstrom": {"N": [[6.951, 9.901, 2.921], [6.535, 2.234, 1.651], [5.346, 5.726, 4.036], [3.285, 0.175, 0.137], [9.434, 9.255, 3.956], [4.357, 0.741, 2.481], [5.967, 5.652, 1.25], [2.521, 6.117, 3.303], [0.004, 7.237, 2.115], [10.058, 7.846, 8.494], [4.227, 0.324, 5.225], [7.522, 7.188, 3.141], [4.71, 8.3, 3.208], [8.555, 1.887, 3.537], [1.46, 1.508, 1.908]], "O": [[8.025, 6.912, 9.886], [2.169, 6.997, 7.251], [1.354, 5.014, 1.108], [5.915, 2.274, 4.278], [2.068, 9.266, 4.0], [3.469, 2.88, 1.134], [0.757, 0.984, 5.22], [6.594, 1.786, 8.934], [3.747, 4.405, 9.091], [6.746, 4.791, 9.15], [3.644, 7.698, 5.259], [7.946, 6.704, 7.285], [4.481, 3.058, 6.853], [5.706, 9.79, 7.906], [9.229, 0.315, 1.503], [8.057, 9.669, 9.056], [5.385, 7.3, 9.421], [7.521, 3.548, 6.505], [7.413, 4.355, 3.326], [6.547, 8.378, 5.376], [8.086, 0.813, 6.41], [0.079, 2.929, 7.441], [0.868, 3.816, 4.751], [2.239, 1.785, 8.409], [2.393, 4.464, 6.968], [3.296, 2.666, 4.161], [5.979, 10.031, 0.418], [0.512, 8.84, 6.202], [0.636, 0.177, 9.851], [2.306, 9.322, 8.107], [9.665, 6.614, 4.799], [2.35, 7.477, 0.819], [9.928, 2.606, 0.044], [4.864, 5.734, 6.976], [9.687, 5.114, 8.776]], "Si": [[6.618, 0.141, 9.149], [8.571, 0.281, 3.071], [6.451, 8.446, 3.738], [4.042, 6.729, 3.838], [1.182, 8.201, 7.594], [6.501, 6.206, 9.98], [2.165, 0.37, 9.161], [0.202, 1.289, 0.837], [9.255, 7.457, 3.467], [3.079, 1.291, 1.384], [5.992, 0.656, 1.849], [0.68, 9.683, 4.766], [3.969, 4.468, 7.487], [6.549, 5.723, 2.822], [4.425, 1.536, 4.019], [3.667, 9.183, 4.404], [1.533, 6.505, 1.837], [8.989, 6.532, 8.533], [7.147, 2.724, 3.146]], "Y": [[1.375, 5.825, 5.416], [1.874, 3.622, 2.77], [6.778, 5.462, 5.841], [5.337, 3.574, 0.213], [8.438, 3.222, 8.598], [6.034, 1.546, 6.57], [4.42, 7.908, 7.405], [1.391, 3.915, 9.18], [8.308, 8.974, 6.767], [2.218, 2.362, 6.194], [9.319, 2.536, 5.538], [4.214, 8.431, 0.832], [9.52, 8.597, 0.322]]}}, "structure_relaxed_by_dft": {"cubic_cell_side_angstrom": 10.231, "positions_angstrom": {"N": [[6.932, 9.925, 2.963], [6.539, 2.256, 1.653], [5.328, 5.72, 4.027], [3.294, 0.158, 0.141], [9.423, 9.259, 3.972], [4.357, 0.763, 2.485], [5.98, 5.642, 1.224], [2.473, 6.132, 3.334], [10.216, 7.279, 2.062], [10.069, 7.841, 8.465], [4.228, 0.327, 5.212], [7.505, 7.193, 3.129], [4.692, 8.281, 3.176], [8.556, 1.899, 3.548], [1.471, 1.485, 1.931]], "O": [[8.045, 6.882, 9.863], [2.234, 7.025, 7.292], [1.345, 5.028, 1.129], [5.912, 2.28, 4.276], [2.072, 9.268, 3.96], [3.445, 2.878, 1.113], [0.775, 0.959, 5.252], [6.595, 1.786, 8.922], [3.72, 4.476, 9.105], [6.73, 4.785, 9.1], [3.645, 7.718, 5.244], [7.98, 6.671, 7.241], [4.512, 3.091, 6.919], [5.624, 9.828, 7.934], [9.213, 0.301, 1.521], [8.008, 9.649, 8.998], [5.42, 7.297, 9.376], [7.538, 3.501, 6.51], [7.413, 4.371, 3.355], [6.542, 8.371, 5.385], [8.07, 0.78, 6.4], [0.083, 2.894, 7.483], [0.861, 3.814, 4.78], [2.264, 1.815, 8.463], [2.392, 4.469, 6.969], [3.286, 2.673, 4.192], [6.016, 10.043, 0.443], [0.564, 8.779, 6.159], [0.633, 0.178, 9.883], [2.266, 9.37, 8.104], [9.665, 6.614, 4.749], [2.399, 7.463, 0.859], [9.921, 2.601, 0.104], [4.854, 5.757, 6.971], [9.714, 5.111, 8.733]], "Si": [[6.584, 0.149, 9.145], [8.562, 0.289, 3.1], [6.433, 8.441, 3.742], [4.015, 6.718, 3.832], [1.211, 8.206, 7.589], [6.514, 6.181, 9.946], [2.157, 0.387, 9.186], [0.2, 1.278, 0.878], [9.246, 7.46, 3.429], [3.084, 1.285, 1.385], [5.992, 0.677, 1.868], [0.697, 9.677, 4.749], [3.952, 4.499, 7.506], [6.534, 5.722, 2.808], [4.418, 1.553, 4.019], [3.668, 9.196, 4.368], [1.514, 6.52, 1.841], [8.995, 6.517, 8.506], [7.155, 2.74, 3.147]], "Y": [[1.357, 5.834, 5.417], [1.855, 3.619, 2.782], [6.763, 5.399, 5.86], [5.314, 3.53, 0.165], [8.471, 3.206, 8.624], [6.05, 1.537, 6.558], [4.451, 7.92, 7.367], [1.416, 3.914, 9.24], [8.367, 8.955, 6.718], [2.233, 2.368, 6.224], [9.339, 2.503, 5.567], [4.234, 8.416, 0.809], [9.464, 8.616, 0.283]]}}, "run_times": ["a learned potential's quench at 7 K/ps in LAMMPS, 4 melts to a run, 4 runs (399 to 402 atoms): 3,242 to 3,300 s each on 4 vCPUs (AMD EPYC).", "a learned potential's quench of 6 small cells in LAMMPS (82 atoms): 191 s on 4 vCPUs (AMD EPYC).", "r²SCAN relaxation, 6 runs (79 to 82 atoms): 39 to 62 s each on 16 vCPUs (Intel Xeon).", "r²SCAN single point, 6 runs (79 to 82 atoms): 6 to 14 s each on 16 vCPUs (Intel Xeon).", "HSE06 single point, 6 runs (79 to 82 atoms): 13 to 42 s each on 16 vCPUs (AMD EPYC, Intel Xeon)."]}